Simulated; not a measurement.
{"property": "energy of a planar fault in a random alloy", "host": "Cu", "host_structure": "fcc", "alloy": "Cu(1−x)Mg(x) at x = 0.083", "fault": "midpoint of the slip by 1/6[1 1 -2] on (1 1 1)", "series": ["The midpoint of the slip by 1/6[1 1 -2] on (1 1 1) in fcc Cu(1−x)Mg(x)", "The midpoint of the slip by 1/6[1 1 -2] on (1 1 1) in fcc Cu with a guest on a twelfth of the sites of Cu"], "definition": "The energy is the excess over the same cell before it slips, for each unit of area. The midpoint lies at or near the top of the slip's barrier. It's the mean over six planes, each slipped in turn, with no atoms changing places, and so with no segregation. The alloy is taken as random, in the host's structure, and needn't be stable so.", "method": "r²SCAN, with plane waves and PAW, in a leaning periodic cell of 72 atoms with no vacuum, and one fault in its 13 Å. The cell is a special quasirandom one of our own making, with as many guests in each plane, annealed so that their pairs, and the changes in those on slipping, are near a random alloy's. Its volume and atoms were relaxed. After each slip the atoms and the cell's height relaxed again, with each atomic plane's centre held sideways. The plane waves faded out smoothly about a cutoff of 450 eV, with Gaussian smearing of 0.2 eV, and energies are taken to zero width. It was relaxed on 3×3×2 k-points, and its energy is on 6×6×4. The DFT code's search for lower electronic states ran on each final structure, on the coarser mesh, and included magnetic ones. PBEsol and RPBE repeated every slip as single points on r²SCAN's structures, at 360 and 360 eV. The structures were scaled by 0.997 for PBEsol and 1.027 for RPBE, which brings the pure host to that functional's own volume. There is no spin–orbit coupling, and no vibration or temperature. r²SCAN took 3 such cells, from different seeds, and the energy is their mean. The other methods took the first alone, and add r²SCAN's change from that to the mean. The details below are the first's.", "known_errors": "The energy of slip hasn't been checked against measurements. Denser k-meshes moved three metallic alloys' energies by about 2 mJ/m² or less, which is up to a third of a small one. Six pure metals in this short cell were within 3 mJ/m² of their own records, which is 16% for Ag. Dilute cells from different seeds can be alike, and then understate the error. ", "fault_energy_mJ_per_m2": {"r2SCAN": 151, "PBEsol": 155, "RPBE": 124}, "agreement": "The methods agree on the sign. They span 31, or 22% of their mean size.", "by_cell_r2SCAN_mJ_per_m2": [153, 151, 150], "by_slip_mJ_per_m2": {"r2SCAN": [147, 149, 131, 159, 175, 158], "PBEsol": [151, 153, 135, 164, 179, 161], "RPBE": [121, 123, 105, 133, 146, 129]}, "standard_deviation_of_single_slips_r2SCAN_mJ_per_m2": 14.6, "at_the_fault_r2SCAN": {"on_the_coarser_mesh_mJ_per_m2": 144, "expansion_along_the_normal_ang": 0.05, "bonds_across_a_plane": {"Cu–Cu": {"count": 24.0, "mean_ang": 2.567}, "Cu–Mg": {"count": 5.8, "mean_ang": 2.71}, "Mg–Mg": {"count": 0.3, "mean_ang": 2.848}}}, "before_the_slip_r2SCAN": {"a_ang": 3.625, "a_over_the_host's": 1.0138, "bonds_in_the_cell": {"Cu–Cu": {"count": 362.0, "mean_ang": 2.554}, "Cu–Mg": {"count": 68.0, "mean_ang": 2.613}, "Mg–Mg": {"count": 2.0, "mean_ang": 2.77}}, "mean_bader_charges_e": {"Cu": -0.14, "Mg": 1.58}, "cell_ang": [[7.69, -4.44, 0.0], [0.0, 8.879, 0.0], [0.0, 0.0, 12.557]], "atoms_ang": ["Cu 1.271 0.744 1.085", "Cu 2.556 2.951 1.060", "Cu 3.813 0.777 1.088", "Cu 5.109 3.031 1.055", "Mg 6.407 0.767 1.034", "Cu 0.052 7.428 1.055", "Cu 1.313 5.148 1.043", "Cu 2.568 -1.525 1.096", "Cu 3.805 5.151 0.977", "Cu 5.057 -1.464 0.989", "Cu 6.426 -3.711 1.003", "Cu -0.014 2.919 1.075", "Cu 2.560 1.477 3.135", "Cu 3.784 3.646 3.147", "Cu 5.103 1.507 3.194", "Cu 6.421 3.643 3.110", "Cu 0.023 5.949 3.185", "Cu 1.306 -0.746 3.132", "Cu 2.507 5.909 3.157", "Cu 3.863 -0.704 3.125", "Mg 5.083 -3.002 3.073", "Cu 6.428 -0.703 3.168", "Cu 0.048 1.455 3.124", "Cu 1.251 3.713 3.120", "Cu -0.026 -0.077 5.150", "Cu 1.361 2.287 5.164", "Cu 2.602 -0.015 5.160", "Cu 3.832 2.199 5.259", "Cu 5.123 0.010 5.234", "Cu 6.395 2.199 5.241", "Cu 0.055 4.514 5.240", "Cu 1.296 6.696 5.259", "Cu 2.583 4.474 5.223", "Cu 3.817 -2.206 5.263", "Cu 5.097 4.355 5.254", "Mg 6.485 -2.217 5.338", "Mg 1.304 0.730 7.223", "Cu 2.595 3.023 7.315", "Cu 3.898 0.725 7.312", "Cu 5.110 2.921 7.337", "Cu 6.409 0.729 7.310", "Cu -0.041 7.353 7.312", "Cu 1.309 5.219 7.328", "Cu 2.592 -1.514 7.327", "Cu 3.853 5.187 7.323", "Cu 5.132 -1.483 7.382", "Cu 6.336 -3.781 7.365", "Cu 0.054 3.076 7.376", "Cu 2.634 1.548 9.401", "Cu 3.872 3.725 9.414", "Cu 5.121 1.481 9.410", "Cu 6.390 3.652 9.410", "Cu -0.012 5.887 9.401", "Cu 1.248 -0.836 9.397", "Cu 2.560 5.925 9.426", "Cu 3.822 -0.734 9.369", "Cu 5.069 -2.944 9.432", "Cu 6.371 -0.694 9.416", "Mg -0.027 1.507 9.516", "Cu 1.342 3.742 9.416", "Cu -0.045 -0.046 11.555", "Cu 1.297 2.276 11.587", "Mg 2.538 -0.004 11.505", "Cu 3.895 2.269 11.534", "Cu 5.128 0.009 11.446", "Cu 6.409 2.235 11.464", "Cu 0.014 4.397 11.457", "Cu 1.241 6.578 11.530", "Cu 2.576 4.426 11.491", "Cu 3.832 -2.257 11.493", "Cu 5.143 4.460 11.485", "Cu 6.361 -2.180 11.577"]}, "run_times": ["r²SCAN relaxation of the perfect crystal, in the DFT code (1 atoms): 12 s on 8 vCPUs (AMD EPYC).", "r²SCAN relaxation and single point of the perfect alloy, in the DFT code, 3 runs (72 atoms): 535 to 797 s each on 16 vCPUs (AMD EPYC).", "r²SCAN relaxation and single point of the alloy, slipped on one plane, in the DFT code, 18 runs (72 atoms): 435 to 646 s each on 16 vCPUs (AMD EPYC).", "PBEsol search for the perfect crystal's volume, in the DFT code (1 atoms): 4 s on 8 vCPUs (AMD EPYC).", "PBEsol single points on r²SCAN's structures, in the DFT code, 7 runs (72 atoms): 156 to 249 s each on 16 vCPUs (AMD EPYC).", "RPBE search for the perfect crystal's volume, in the DFT code (1 atoms): 6 s on 8 vCPUs (AMD EPYC).", "RPBE single points on r²SCAN's structures, in the DFT code, 7 runs (72 atoms): 159 to 188 s each on 16 vCPUs (AMD EPYC)."]}